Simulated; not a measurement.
{"property": "local vibrational modes of a defect", "host": "bixbyite Sc₂O₃", "formula": "Sc2O3", "defect": "Mg on a site of Sc paired with an interstitial H", "symbol": "Mg_Sc–H_i", "charge": "0", "space_group_of_the_host": "Ia-3", "series": ["Local modes of an interstitial H paired with another defect, in bixbyite Sc₂O₃", "Local modes of Mg_Sc–H_i in bixbyite Sc₂O₃, by charge", "Local modes of Mg_Sc–H_i(0) across hosts"], "method": "Every value is calculated by DFT, and not measured, in the plane-wave PAW program VASP 6.6.1, and is in the meta-GGA r²SCAN unless it's under another method's name. The cell has 80 sites, on the lattice of r²SCAN in our DFT code, with one mean-value k-point, a cutoff of 500 eV and the PAW files H_GW, Mg, O_GW_new and Sc_sv_GW. Each run began with a rough one in PBEsol. The form and spin that it starts from were the lowest at this charge in HSE06, in a search of many sites, shapes and spins in our DFT code, on an earlier build, in which this charge is stable for some Fermi levels. That leaves out states whose carrier spreads into the host's bands. Such a search misses a lower form in about 4% of cases. r²SCAN relaxed that start, and moved each light atom (H#1 and Mg#2) by ±0.02 Å along three axes. The other force constants began as the perfect supercell's in r²SCAN, with guessed springs for new bonds. Those that a local mode needs were then calculated, by further moves along it, until at least 95% of it lay along calculated moves. That analysis is by our own code. To compare methods, the screened hybrid HSE06 and the GGAs PBEsol and RPBE were each set to relax the defect in that cell, and to move it there along the highest of those modes, up to three (only the highest of a degenerate set), allowing for a small change in their shape. All keep that one lattice. Each method's own would change its values. A stretch's anharmonic levels solve Schrödinger's equation on r²SCAN's curve along that mode alone. That leaves out its coupling to bends, rotation and the neighbours' own motion, which matters most for H between two atoms or in a strong hydrogen bond. There is no dispersion term, spin–orbit coupling, temperature or zero-point expansion of the lattice.", "lab_check": "For modes of H, r²SCAN passed a check against 43 measured lines, mostly stretches, in Si, Ge, III–V and II–VI compounds and oxides. Taking the anharmonic fundamental where one is given, it was 3.3% off on average and 12% at worst, and its changes between defects in one host were 15% off, with the right sign in all 61 that were over 3%. Ten of those stretches have only a harmonic value, which was 5% too high on average. With the same anharmonic shifts, HSE06 was about 4% off (mostly too high), PBEsol 6% (mostly too low) and RPBE 3%. For modes of heavier atoms, r²SCAN passed a check against 45 measured lines in semiconductors, with none in an oxide. It found no mode for one. Its harmonic values of the rest were 2.0% off on average and 9% at worst, and its changes between defects in one host were 8% off, with the right sign in 269 of the 270 that were over 3%. HSE06 was about 2% off, and PBEsol and RPBE 3 to 4% too low. Over both H and heavier atoms, 45 isotope shifts were 4.6% off. Most of the measured lines were read in abstracts, reviews and tables, and no mode in a gap of the host's bands was among them.", "known_error": "In 95 defects in oxides, nitrides and other crystals with wide gaps, a cell of about twice this size changed local modes by 0.5% on average and 2.6% at most, but for one that relaxed otherwise. A 2×2×2 k-mesh changed those of about 120 defects by 0.2% on average and 3% at most. Harder PAW files at 950 eV changed 115 defects' modes by 0.5% on average and 7% at most. Moving every atom changed three defects' by at most 0.2%. A mode near a band's edge can count as local in one cell and not in another, and one can be missed if it's weakly localised, above all in a gap, or if it lies mostly on a displaced neighbour. Under 1,000 cm⁻¹ HSE06's values, which come from its forces, are now and then rough. ", "definitions": "A local mode here lies outside the perfect crystal's phonon bands (over 1% above their top, or in a gap and 2.5% clear of them), and has at least 30% of its kinetic energy on the light atoms and their neighbours. The defect's other atoms may have modes of their own, which are given apart, and only where they were calculated and lie over 2% above the bands. The point group is that of the atoms within about 3 Å of the defect, to 0.05 Å. Modes that it makes degenerate are given as one, at their mean, since the cell's shape and its k-points can split them, and can lower the point group too. Wavenumbers are harmonic unless they're called anharmonic, and are for each element's commonest isotope. Whether a mode shows in infrared absorption or Raman scattering isn't calculated. A light atom's force constants and own wavenumbers are with every other atom held, along its three principal axes, and aren't lines of a spectrum. Its quartiles are those of the wavenumbers among which its kinetic energy along that axis is shared once all atoms move. Inside the host's bands these are rough, since they rest mostly on the perfect crystal's force constants, and are no sharp lines. A small v is a vacancy.", "structure_in_r²SCAN": {"shape": "One H lies between the sites, with 1 O at 1.01 Å. One Mg lies on a 6-fold site of Sc, with 1 H at 2.03 Å and 6 O at 2.06 to 2.19 Å. Those two atoms are 2.03 Å apart.", "point_group": "C1", "atoms_Å": {"H#1": "0.000 0.000 0.000", "Mg#2": "-0.197 0.224 -2.006", "O#3": "0.656 -0.733 -0.233", "O#4": "-1.046 1.184 -0.289", "O#5": "-1.571 1.372 -3.018", "O#6": "1.141 1.743 -2.562", "O#7": "1.222 -0.980 -2.976", "O#8": "-1.482 -1.352 -2.559"}, "largest_force_left_eV/Å": 0.006}, "electrons_in_r²SCAN": {"net_spin_μB": 0, "least_gap_within_one_spin_at_the_k_point_eV": 4.73, "energies_of_other_net_spins_above_it_unrelaxed_eV": {"2 μB": 4.74}}, "top_of_the_host's_phonon_bands_in_r²SCAN": "703 cm⁻¹, from the force constants of a perfect cell of 160 sites. Those lack the long-range field of the longest longitudinal optical waves, which may lie higher, or in a gap. Without that field a gap among the optical bands can also close, and a mode in it then isn't listed.", "local_modes": [{"r²SCAN_wavenumber_cm⁻¹": 2828, "degeneracy": 1, "lies": "302% above the host's phonon bands", "motion": "It mainly stretches O#3–H#1.", "shares_of_its_kinetic_energy": {"H#1": 0.93, "O#3": 0.07}, "moves_for_a_longest_of_1": {"H#1": "-0.63 0.71 0.32", "O#3": "0.04 -0.05 -0.02"}, "changes_of_bonds_with_those_moves": {"H#1–O#3": 1.06, "H#1–Mg#2": 0.18}, "direction_of_H#1's_move": "17° from a ⟨111⟩ direction", "isotopes_in_r²SCAN": [{"change": "D in place of H at H#1", "wavenumber_cm⁻¹": 2068, "shift_cm⁻¹": -759.8, "ratio_of_H's_to_D's": 1.367}, {"change": "¹⁸O in place of ¹⁶O at O#3", "wavenumber_cm⁻¹": 2818, "shift_cm⁻¹": -10.4}], "anharmonic_in_r²SCAN": {"fundamental_cm⁻¹": "not given, as the stretch pulls on the neighbours too hard for one coordinate to describe it, which makes its harmonic value rough too", "change_in_O#3–H#1_in_Å_and_energy_in_eV": ["-0.284 2.864", "-0.142 0.442", "0.000 0.000", "0.142 0.183", "0.284 0.465", "0.426 0.656", "0.568 0.741", "0.710 0.792"]}, "by_method_cm⁻¹": {"r²SCAN": 2828, "HSE06": 2925, "PBEsol": 2546, "RPBE": 2708}, "methods'_range_as_%_of_their_mean": 13.8}, {"r²SCAN_wavenumber_cm⁻¹": 1192, "degeneracy": 1, "lies": "70% above the host's phonon bands", "motion": "H#1 moves across its bond to O#3: a bend, or wag.", "shares_of_its_kinetic_energy": {"H#1": 0.96}, "moves_for_a_longest_of_1": {"H#1": "0.22 -0.21 0.95"}, "changes_of_bonds_with_those_moves": {"H#1–Mg#2": 1.01}, "direction_of_H#1's_move": "18° from a ⟨100⟩ direction", "isotopes_in_r²SCAN": [{"change": "D in place of H at H#1", "wavenumber_cm⁻¹": 863, "shift_cm⁻¹": -328.6, "ratio_of_H's_to_D's": 1.381}], "by_method_cm⁻¹": {"r²SCAN": 1192, "HSE06": 1235, "PBEsol": 1202, "RPBE": 1184}, "methods'_range_as_%_of_their_mean": 4.3}, {"r²SCAN_wavenumber_cm⁻¹": 948, "degeneracy": 1, "lies": "35% above the host's phonon bands", "motion": "H#1 moves across its bond to O#3: a bend, or wag.", "shares_of_its_kinetic_energy": {"H#1": 0.94, "O#3": 0.03}, "moves_for_a_longest_of_1": {"H#1": "-0.74 -0.67 0.02"}, "direction_of_H#1's_move": "3° from a ⟨110⟩ direction", "isotopes_in_r²SCAN": [{"change": "D in place of H at H#1", "no_value": "It then mixes with other modes, or no longer counts as local."}], "by_method_cm⁻¹": {"r²SCAN": 948, "HSE06": 986, "PBEsol": 964, "RPBE": 950}, "methods'_range_as_%_of_their_mean": 4.0}], "light_atoms_in_r²SCAN": [{"atom": "H#1", "neighbours_Å": {"O#3": 1.011, "Mg#2": 2.028}, "angle_between_them_°": 85, "nearest_N_O_or_F_that_it_faces": "O#4, at 1.61 Å from it and 2.56 Å from O#3, with an angle of 156° at the H", "principal_axes": [{"axis": "-0.63 0.70 0.32", "force_constant_eV/Å²": 27.7, "own_wavenumber_cm⁻¹": 2733, "quartiles_cm⁻¹": [2830, 2830, 2830]}, {"axis": "0.23 -0.23 0.95", "force_constant_eV/Å²": 5.07, "own_wavenumber_cm⁻¹": 1170, "quartiles_cm⁻¹": [1190, 1190, 1190]}, {"axis": "0.74 0.67 -0.02", "force_constant_eV/Å²": 3.16, "own_wavenumber_cm⁻¹": 924, "quartiles_cm⁻¹": [950, 950, 950]}], "harmonic_zero_point_energy_saved_by_D_meV": 85}, {"atom": "Mg#2", "neighbours_Å": {"H#1": 2.028, "O#5": 2.057, "O#7": 2.099, "O#6": 2.099, "O#8": 2.107, "O#4": 2.143, "O#3": 2.188}, "principal_axes": [{"axis": "0.45 -0.49 0.74", "force_constant_eV/Å²": 11.3, "own_wavenumber_cm⁻¹": 358, "quartiles_cm⁻¹": [260, 340, 380]}, {"axis": "-0.50 0.55 0.67", "force_constant_eV/Å²": 9.92, "own_wavenumber_cm⁻¹": 335, "quartiles_cm⁻¹": [250, 310, 360]}, {"axis": "0.74 0.67 0.00", "force_constant_eV/Å²": 8.5, "own_wavenumber_cm⁻¹": 310, "quartiles_cm⁻¹": [250, 290, 320]}]}], "bonds_by_method_Å": {"H#1–O#3": {"r²SCAN": 1.011, "HSE06": 1.005, "PBEsol": 1.038, "RPBE": 1.021}, "H#1···O#4": {"r²SCAN": 1.606, "HSE06": 1.607, "PBEsol": 1.563, "RPBE": 1.581}, "Mg#2–H#1": {"r²SCAN": 2.028, "HSE06": 2.03, "PBEsol": 2.033, "RPBE": 2.027}}, "host_crystal": {"primitive_cell_Å": ["4.9169 4.9169 4.9169", "4.9169 -4.9169 -4.9169", "-4.9169 4.9169 -4.9169"], "supercell_matrices": {"80 sites": [[1, 0, 1], [0, 1, 1], [-1, -1, 0]]}}, "run_times": ["r²SCAN relaxation, force constants and local modes, in VASP, in the small cell (81 atoms): 4,880 s on 16 vCPUs (AMD EPYC).", "HSE06 relaxation and displacements, in VASP, in the small cell (81 atoms): 3,539 s on 32 vCPUs (Intel Xeon).", "PBEsol relaxation and displacements, in VASP, in the small cell (81 atoms): 468 s on 16 vCPUs (AMD EPYC).", "RPBE relaxation and displacements, in VASP, in the small cell (81 atoms): 595 s on 16 vCPUs (Intel Xeon).", "r²SCAN single point at another spin, in VASP, in the small cell (81 atoms): 612 s on 16 vCPUs (AMD EPYC)."]}